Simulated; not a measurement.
{"series": "Adsorption of the monoaminosilanes on α-cristobalite SiO₂(101) with 4.9 F per nm²", "what_changes": "the amino group", "about": "These values are gathered from the members' own records, and the series may have further members that aren't given here. A pair of members is compared in the methods that have both. The methods disagree on it if two put it in opposite orders, each by more than any stated margin, and it's otherwise too close to tell if one is within that margin. Signs are counted likewise. A percentage is null where the mean size is within the margin. Agreement between methods doesn't show that they're right.", "quantities": [{"quantity": "adsorption energy, in eV", "methods_and_checks": ["Plane-wave PAW DFT, with one adsorbate in a periodic slab's cell. A learned potential proposed the poses, r²SCAN+rVV10 relaxed the best, and the other functionals took its lowest structure, which they relaxed again on metals and left as it was elsewhere, so another form may be lower in them. Each value is for the lowest structure found in which the adsorbate stays whole, counted from the clean slab and the free adsorbate, and is negative for binding. A member that reacted in every start, or in effect in its lowest structure, is missing. Reactions weren't searched for and no barrier was calculated, so a member with no remark on a lower product may be only metastable too. Members can also differ in their cell, as each one's coverage shows, and unlike surfaces in their slab's thickness and in how fully they're ended."], "members": [{"member": "SiH3(NMe2)", "note": "0.6 per nm²; no bond to the surface; its class is unchecked against measurements", "r²SCAN+rVV10": -0.4, "rev-vdW-DF2": -0.33, "RPBE-D3": -0.35, "HSE06-D3": -0.44, "ωB97M-V": -0.42}, {"member": "SiH3(NiPr2)", "note": "0.6 per nm²; no bond to the surface; its class is unchecked against measurements", "r²SCAN+rVV10": -0.48, "rev-vdW-DF2": -0.4, "RPBE-D3": -0.45, "HSE06-D3": -0.53, "ωB97M-V": -0.51}, {"member": "SiH3(NSi2H6)", "note": "0.6 per nm²; no bond to the surface; its class is unchecked against measurements", "r²SCAN+rVV10": -0.41, "rev-vdW-DF2": -0.36, "RPBE-D3": -0.38, "HSE06-D3": -0.51, "ωB97M-V": -0.45}], "agreement": {"margin": 0.05, "all methods": {"on_each_member's_sign": {"agree": 3, "disagree": 0}, "on_each_pair's_order": {"agree": 1, "disagree": 0, "too_close_to_tell": 2}}, "rev-vdW-DF2 against r²SCAN+rVV10": {"on_each_member's_sign": {"agree": 3, "disagree": 0}, "on_each_pair's_order": {"agree": 1, "disagree": 0, "too_close_to_tell": 2}, "mean_difference": 0.0667, "mean_absolute_difference_as_percent_of_the_mean_size": 15.5, "mean_absolute_difference_in_changes_between_members_as_percent_of_their_mean_size": 37.5}, "RPBE-D3 against r²SCAN+rVV10": {"on_each_member's_sign": {"agree": 3, "disagree": 0}, "on_each_pair's_order": {"agree": 2, "disagree": 0, "too_close_to_tell": 1}, "mean_difference": 0.0367, "mean_absolute_difference_as_percent_of_the_mean_size": 8.5, "mean_absolute_difference_in_changes_between_members_as_percent_of_their_mean_size": 25.0}, "HSE06-D3 against r²SCAN+rVV10": {"on_each_member's_sign": {"agree": 3, "disagree": 0}, "on_each_pair's_order": {"agree": 1, "disagree": 0, "too_close_to_tell": 2}, "mean_difference": -0.0633, "mean_absolute_difference_as_percent_of_the_mean_size": 14.7, "mean_absolute_difference_in_changes_between_members_as_percent_of_their_mean_size": 75.0}, "ωB97M-V against r²SCAN+rVV10": {"on_each_member's_sign": {"agree": 3, "disagree": 0}, "on_each_pair's_order": {"agree": 2, "disagree": 0, "too_close_to_tell": 1}, "mean_difference": -0.03, "mean_absolute_difference_as_percent_of_the_mean_size": 7.0, "mean_absolute_difference_in_changes_between_members_as_percent_of_their_mean_size": 25.0}}}]}